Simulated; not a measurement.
{"formula": "LiLa3GeS7", "space_group": "P6_3", "property": "Bader charges", "method": {"name": "r²SCAN, with Bader's analysis of the density", "program": "our DFT code", "known_error": "In our tests on over 100 crystals, our DFT code's and VASP's mean charges of an element differed by 0.01 e in the median, and by about 0.3 e at most, in perchlorates, where our DFT code's match a calculation with all the electrons."}, "notes": ["Sites are numbered by element in the order of the structure's list, and are given only where an element's atoms differ by 0.05 e or more.", "A Bader charge is not an oxidation state: in a salt it's usually smaller, and in an alloy it also counts how the atoms share the space.", "Our own script averages the atoms' charges, and gives any maximum of the density on a bond between two like atoms of a non-metal or metalloid to those atoms.", "The remaining notes are on the crystal's structure and ground state.", "The gap in r²SCAN is typically 20 to 30% too narrow, by our tests."], "structure": {"cell": {"a": 10.391, "c": 5.853}, "sites": [["Li", "2a", 0, 0, 0], ["La", "6c", 0.1258, 0.3569, 0.259], ["Ge", "2b", "1/3", "2/3", 0.8426], ["S", "2b", "1/3", "2/3", 0.4703], ["S", "6c", 0.0853, 0.2423, 0.7408], ["S", "6c", 0.1086, 0.5872, 0.9906]], "relaxed_in": "r²SCAN", "starting_structure": "a guess, made by putting other elements into another crystal's structure, and relaxing or resizing it with learned potentials"}, "values": {"mean_charges_e": {"Li": 0.89, "La": 1.96, "Ge": 1.44, "S": -1.17}, "charges_of_unlike_sites_e": {"S1": -1.05, "S2": -1.35, "S3": -1.03}, "mean_basin_volumes_Å3": {"Li": 3.5, "La": 20.8, "Ge": 12.1, "S": 28.0}}, "ground_state": {"method": "r²SCAN", "program": "our DFT code", "energy_above_hull_meV_per_atom": 0, "magnetic_order": "none"}, "run_times": {"this_property": ["Our DFT code, r²SCAN single point with Bader charges (24 atoms, 112 k-points): 21 s on 16 vCPUs (Intel Xeon)."]}}